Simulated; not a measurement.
{"material": "I4/mmm Bi₂O₂Se(112) on I4/mmm Sr₂ZnN₂(110)", "family": "junctions of semiconductors and insulators", "design": {"substrate": "Sr2ZnN2", "film": "Bi2O2Se", "fit": 1}, "method": "One abrupt interface between two stoichiometric slabs in vacuum, at 0 K, with the film strained to the substrate. Indices are on the axes of each space group's standard setting. Each crystal was relaxed beforehand in r²SCAN+rVV10 in VASP. The learned potential PET-MAD ranked its faces and endings, and with D3 chose the arrangement, and but for magnetic metals and some other magnets set the film's thinning and inner displacements and each slab's far face, which DFT holds as they are. r²SCAN+rVV10 in our DFT code (PAW, 480 eV, dipole correction) relaxed up to 6 Å on each side of the interface, and the same atoms of each slab alone, for up to three pairs of endings. The values are those of the pair with the highest work of separation less the cost of its two cuts, which is the potential's less what the bare slabs gain in DFT. Band edges are those of the unstrained bulk crystals in HSE06, plus any spin–orbit shift, lined up by the atoms' potentials in each slab's middle, and followed to the interface along any field there. The spin–orbit shifts of Bi₂O₂Se are HSE06's own, on that build. They're how far the whole zone's edges move, against the mean potential, when the coupling is turned on. The spin–orbit shifts of Sr₂ZnN₂ are from r²SCAN in VASP.", "check_against_measurements": {"summary": "The valence offsets were compared with published measurements on 103 pairs, whatever face was measured, and the conduction offsets on 40, many of them derived from measured gaps. They were 0.91 and 0.93 eV off (root mean square). Half of the valence offsets were within 0.38 eV, but 19 missed by over 1 eV, and the worst by 3.9 eV. Sorted afterwards, those with a face that is said to be made neutral by a partly filled plane, or with a warning of a field, did no better than predicting no change, and those with a gap of over 6 eV were about 1.2 eV off. The work and the dipole are unchecked. About a fifth of the library was added after this comparison: most of its magnets, ordered alloys and semimetals, every crystal of over 24 atoms, and those with Pr, Nd or a noble gas.", "properties": {"valence offset": {"bar": "missed, with a mean error in a change of 0.92 eV, against a bar of 0.35 and 1.76 for predicting no change", "least_change_taken_as_resolved": "0.95 eV"}, "conduction offset": {"bar": "missed, with a mean error in a change of 0.70 eV, against a bar of 0.35 and 1.42 for predicting no change", "least_change_taken_as_resolved": "0.95 eV"}}}, "known_limit": "Our DFT code often warns that a k-mesh, which is shifted off Γ, lacks the crystal's symmetry. For 107 bulk crystals with that warning, the HSE06 gaps were within 0.1 eV of VASP's. Its effect on the slabs is untested.", "warnings": ["Nothing tests how far the two crystals would react in time, or whether this interface could be grown. Other faces, endings or oxygen contents can give very different values."], "caution": "Some of these results are doubtful; see the notes after them.", "substrate": {"formula": "Sr2ZnN2", "space_group": "I4/mmm", "lattice_lengths_A": [3.841, 3.841, 12.784], "face": "(110)", "cells_in_the_ending": 1, "outer_planes_before_relaxing": "Sr₂ZnN₂, Sr₂ZnN₂ at 2.7 Å", "on_the_relaxed_bare_face": "each element's outermost atom lies at a depth of 0.0 Å for Zn, 0.0 Å for Sr and 0.1 Å for N", "hse06_gap_eV": 1.62, "r2scan_rvv10_gap_without_spin_orbit_coupling_eV": 1.08, "spin_orbit_coupling_included": true, "bare_ionisation_energy_eV": 3.82, "bare_electron_affinity_eV": 2.2}, "film": {"formula": "Bi2O2Se", "space_group": "I4/mmm", "lattice_lengths_A": [3.884, 3.884, 12.224], "face": "(112)", "cells_in_the_ending": 1, "outer_planes_before_relaxing": "Bi, O₂Se at 0.7 Å, Bi at 1.5 Å, Bi at 2.5 Å", "on_the_relaxed_bare_face": "each element's outermost atom lies at a depth of 0.0 Å for Bi, 0.4 Å for Se and 0.4 Å for O", "note": "The lattice lengths are the unstrained crystal's, and the bare levels the strained film's.", "hse06_gap_eV": 0.86, "r2scan_rvv10_gap_without_spin_orbit_coupling_eV": 0.85, "spin_orbit_coupling_included": true, "bare_ionisation_energy_eV": 5.28, "bare_electron_affinity_eV": 4.42}, "fit": "2 cells of Bi₂O₂Se(112) on 2 of Sr₂ZnN₂(110), with [1-10] along [1-10], in 69.4 Å² and 180 atoms; the film is strained by −1.1% and −4.6% in the plane and +3.0% along its normal", "values": {"valence_offset_eV": -0.48, "conduction_offset_eV": -1.24, "work_of_separation_J_per_m2": 1.14, "shortest_distance_across_A": 2.26, "interface_dipole_eV": 0.98, "alignment": "staggered (type II), with the lower conduction edge in Bi₂O₂Se and the higher valence edge in Sr₂ZnN₂"}, "standard_errors": {}, "definitions": {"valence_offset_eV": "The film's valence edge less the substrate's.", "conduction_offset_eV": "The film's conduction edge less the substrate's.", "work_of_separation_J_per_m2": "The energy to part the interface into two relaxed slabs, with the film still strained.", "shortest_distance_across_A": "The shortest distance between an atom of the substrate and one of the film.", "interface_dipole_eV": "How far joining raises the film's levels against the substrate's, from where a common vacuum level puts them."}, "search": ["the learned potential PET-MAD, with D3's dispersion, relaxed 32 placings, and has a work of separation of 1.18 J/m² for this one", "Sr₂ZnN₂ ends, before relaxing and in one cell of its face, in Sr₂ZnN₂, Sr₂ZnN₂ at 2.7 Å", "Bi₂O₂Se ends, before relaxing and in one cell of its face, in Bi, O₂Se at 0.7 Å, Bi at 1.5 Å, Bi at 2.5 Å"], "other_endings": [], "bonding": "shortest distance across 2.26 Å (Bi–N, the film's atom first); contacts within 1.17 times their covalent radii and 0.7 Å of both atoms' shortest: Bi–N 2.9 per nm² at 2.26 Å, O–Sr 5.8 per nm² at 2.90–2.93 Å, Bi–Zn 2.9 per nm² at 2.92 Å, Se–Sr 5.8 per nm² at 3.14–3.15 Å", "structure": {"cell_A": [[5.432, 0.0, 0.0], [0.0, 12.784, 0.0], [0.0, 0.0, 60.48]], "symbols": "Sr Sr Zn N N Sr Sr Zn N N Sr Sr Zn N N Sr Sr Zn N N Sr Sr Zn N N Sr Sr Zn N N Sr Sr Zn N N Sr Sr Zn N N Sr Sr Zn N N Sr Sr Zn N N Sr Sr Zn N N Sr Sr Zn N N Sr Sr Zn N N Sr Sr Zn N N Sr Sr Zn N N Sr Sr Zn N N Sr Sr Zn N N Sr Sr Zn N N Bi O O Se Bi Bi O O Se Bi Bi O O Se Bi Bi O O Se Bi Bi O O Se Bi Bi O O Se Bi Bi O O Se Bi Bi O O Se Bi Bi O O Se Bi Bi O O Se Bi Bi O O Se Bi Bi O O Se Bi Bi O O Se Bi Bi O O Se Bi Bi O O Se Bi Bi O O Se Bi Bi O O Se Bi Bi O O Se Bi", "substrate_atoms": 90, "positions_from_the_learned_potential_A": [[0.0, 4.3, 7.55], [2.72, 2.09, 7.55], [5.43, 12.78, 7.49], [5.43, 1.82, 7.6], [2.7, 4.57, 7.6], [2.71, 4.38, 10.23], [5.43, 2.02, 10.23], [2.71, 12.78, 10.19], [2.71, 1.82, 10.19], [5.43, 4.57, 10.19], [5.43, 4.37, 12.92], [2.72, 2.02, 12.92], [5.43, 0.0, 12.92], [5.43, 1.83, 12.92], [2.72, 4.57, 12.92], [2.72, 4.37, 15.64], [0.0, 2.02, 15.64], [2.72, 0.0, 15.64], [2.72, 1.83, 15.64], [0.0, 4.57, 15.64], [5.43, 4.37, 18.36], [2.72, 2.02, 18.36], [0.0, 0.0, 18.36], [5.43, 1.83, 18.36], [2.72, 4.57, 18.36], [2.72, 4.37, 21.07], [5.43, 2.02, 21.07], [2.72, 0.0, 21.07], [2.72, 1.83, 21.07], [5.43, 4.57, 21.07], [5.43, 4.37, 23.79], [2.72, 2.02, 23.79], [0.0, 0.0, 23.79], [0.0, 1.83, 23.79], [2.72, 4.57, 23.79], [2.62, 4.32, 26.51], [5.4, 2.01, 26.43], [2.77, 12.78, 26.55], [2.7, 1.82, 26.48], [5.29, 4.57, 26.6], [5.18, 4.06, 29.3], [2.66, 1.87, 29.25], [0.07, 12.7, 29.08], [0.01, 1.68, 28.89], [2.36, 4.47, 29.33], [2.72, 10.69, 7.55], [0.0, 8.48, 7.55], [2.71, 6.39, 7.49], [2.71, 8.21, 7.6], [5.42, 10.96, 7.6], [5.43, 10.77, 10.23], [2.72, 8.41, 10.23], [5.43, 6.39, 10.19], [5.43, 8.21, 10.19], [2.71, 10.96, 10.19], [2.72, 10.76, 12.92], [5.43, 8.41, 12.92], [2.72, 6.39, 12.92], [2.72, 8.22, 12.92], [5.43, 10.96, 12.92], [5.43, 10.76, 15.64], [2.72, 8.41, 15.64], [5.43, 6.39, 15.64], [5.43, 8.22, 15.64], [2.72, 10.96, 15.64], [2.72, 10.76, 18.36], [5.43, 8.41, 18.36], [2.72, 6.39, 18.36], [2.72, 8.22, 18.36], [0.0, 10.96, 18.36], [5.43, 10.76, 21.07], [2.72, 8.41, 21.07], [5.43, 6.39, 21.07], [5.43, 8.22, 21.07], [2.72, 10.96, 21.07], [2.72, 10.76, 23.79], [5.43, 8.41, 23.79], [2.72, 6.39, 23.79], [2.72, 8.22, 23.79], [0.0, 10.96, 23.79], [0.1, 10.71, 26.51], [2.76, 8.4, 26.43], [5.39, 6.39, 26.55], [0.02, 8.21, 26.48], [2.85, 10.96, 26.6], [2.98, 10.45, 29.3], [0.07, 8.26, 29.25], [2.66, 6.31, 29.08], [2.71, 8.08, 28.9], [0.37, 10.86, 29.33], [1.36, 12.18, 52.99], [2.68, 7.45, 52.59], [0.05, 7.45, 52.59], [4.08, 10.75, 52.61], [1.37, 9.07, 51.86], [4.08, 6.87, 51.01], [0.04, 8.61, 50.09], [2.69, 8.61, 50.09], [1.37, 11.8, 50.19], [4.08, 10.23, 49.32], [1.37, 7.95, 48.37], [2.73, 9.64, 47.54], [5.43, 9.65, 47.54], [4.08, 0.06, 47.54], [1.37, 11.33, 46.7], [4.08, 9.03, 45.79], [0.02, 10.72, 44.96], [2.71, 10.72, 44.96], [1.36, 7.53, 44.96], [4.08, 12.41, 44.12], [1.37, 10.1, 43.21], [2.73, 11.79, 42.38], [5.43, 11.79, 42.38], [4.08, 8.6, 42.38], [1.37, 7.09, 41.53], [4.08, 11.18, 40.63], [0.02, 0.08, 39.8], [2.71, 0.08, 39.79], [1.36, 9.68, 39.8], [4.08, 8.16, 38.95], [1.37, 12.25, 38.05], [2.73, 7.55, 37.22], [5.43, 7.55, 37.21], [4.08, 10.75, 37.22], [1.29, 9.24, 36.33], [4.04, 6.86, 35.54], [5.37, 8.61, 34.61], [2.65, 8.55, 34.6], [1.32, 11.82, 34.74], [3.71, 10.2, 33.6], [1.13, 7.98, 32.9], [2.28, 9.7, 32.03], [5.05, 9.39, 31.95], [3.56, 12.63, 31.51], [0.69, 11.24, 31.53], [1.36, 5.79, 52.99], [2.68, 1.06, 52.59], [0.05, 1.06, 52.59], [4.08, 4.36, 52.61], [1.37, 2.67, 51.86], [4.08, 0.47, 51.01], [0.04, 2.22, 50.09], [2.69, 2.22, 50.09], [1.37, 5.41, 50.19], [4.08, 3.84, 49.32], [1.37, 1.56, 48.37], [2.73, 3.25, 47.54], [5.43, 3.25, 47.54], [4.08, 6.45, 47.54], [1.37, 4.94, 46.7], [4.08, 2.64, 45.79], [0.02, 4.33, 44.96], [2.71, 4.33, 44.96], [1.36, 1.14, 44.96], [4.08, 6.01, 44.12], [1.37, 3.71, 43.21], [2.73, 5.4, 42.38], [5.43, 5.4, 42.38], [4.08, 2.21, 42.38], [1.37, 0.7, 41.53], [4.08, 4.78, 40.63], [0.02, 6.47, 39.8], [2.71, 6.48, 39.79], [1.36, 3.28, 39.8], [4.08, 1.77, 38.95], [1.37, 5.86, 38.05], [2.73, 1.16, 37.22], [5.43, 1.16, 37.21], [4.08, 4.36, 37.22], [1.45, 2.85, 36.33], [4.12, 0.47, 35.54], [0.08, 2.16, 34.6], [2.8, 2.22, 34.61], [1.4, 5.43, 34.74], [4.45, 3.81, 33.6], [1.6, 1.58, 32.9], [3.11, 3.0, 31.95], [0.45, 3.3, 32.03], [4.6, 6.24, 31.51], [2.04, 4.85, 31.53]], "relaxed_positions_A": [[0.0, 4.3, 7.55], [2.72, 2.09, 7.55], [5.43, 12.78, 7.49], [5.43, 1.82, 7.6], [2.7, 4.57, 7.6], [2.71, 4.38, 10.23], [5.43, 2.02, 10.23], [2.71, 12.78, 10.19], [2.71, 1.82, 10.19], [5.43, 4.57, 10.19], [5.43, 4.37, 12.92], [2.72, 2.02, 12.92], [5.43, 0.0, 12.92], [5.43, 1.83, 12.92], [2.72, 4.57, 12.92], [2.72, 4.37, 15.64], [0.0, 2.02, 15.64], [2.72, 0.0, 15.64], [2.72, 1.83, 15.64], [0.0, 4.57, 15.64], [5.43, 4.37, 18.36], [2.72, 2.02, 18.36], [0.0, 0.0, 18.36], [5.43, 1.83, 18.36], [2.72, 4.57, 18.36], [2.72, 4.37, 21.07], [5.43, 2.02, 21.07], [2.72, 0.0, 21.07], [2.72, 1.83, 21.07], [5.43, 4.57, 21.07], [5.43, 4.37, 23.79], [2.72, 2.02, 23.79], [0.0, 0.0, 23.79], [0.0, 1.83, 23.79], [2.72, 4.57, 23.79], [2.62, 4.34, 26.53], [5.41, 2.02, 26.43], [2.77, 12.79, 26.55], [2.71, 1.83, 26.48], [5.31, 4.58, 26.59], [5.17, 4.07, 29.32], [2.66, 1.88, 29.26], [0.07, 12.71, 29.09], [0.03, 1.7, 28.9], [2.37, 4.47, 29.33], [2.72, 10.69, 7.55], [0.0, 8.48, 7.55], [2.71, 6.39, 7.49], [2.71, 8.21, 7.6], [5.42, 10.96, 7.6], [5.43, 10.77, 10.23], [2.72, 8.41, 10.23], [5.43, 6.39, 10.19], [5.43, 8.21, 10.19], [2.71, 10.96, 10.19], [2.72, 10.76, 12.92], [5.43, 8.41, 12.92], [2.72, 6.39, 12.92], [2.72, 8.22, 12.92], [5.43, 10.96, 12.92], [5.43, 10.76, 15.64], [2.72, 8.41, 15.64], [5.43, 6.39, 15.64], [5.43, 8.22, 15.64], [2.72, 10.96, 15.64], [2.72, 10.76, 18.36], [5.43, 8.41, 18.36], [2.72, 6.39, 18.36], [2.72, 8.22, 18.36], [0.0, 10.96, 18.36], [5.43, 10.76, 21.07], [2.72, 8.41, 21.07], [5.43, 6.39, 21.07], [5.43, 8.22, 21.07], [2.72, 10.96, 21.07], [2.72, 10.76, 23.79], [5.43, 8.41, 23.79], [2.72, 6.39, 23.79], [2.72, 8.22, 23.79], [0.0, 10.96, 23.79], [0.1, 10.73, 26.53], [2.75, 8.41, 26.44], [5.38, 6.4, 26.55], [0.01, 8.23, 26.48], [2.85, 10.97, 26.59], [2.98, 10.47, 29.32], [0.06, 8.27, 29.26], [2.65, 6.32, 29.09], [2.69, 8.09, 28.9], [0.36, 10.87, 29.33], [1.36, 12.2, 52.99], [2.68, 7.47, 52.59], [0.05, 7.47, 52.59], [4.08, 10.76, 52.61], [1.37, 9.08, 51.86], [4.08, 6.88, 51.01], [0.04, 8.62, 50.09], [2.69, 8.62, 50.09], [1.36, 11.81, 50.19], [4.08, 10.25, 49.31], [1.37, 7.97, 48.37], [2.73, 9.66, 47.53], [5.43, 9.66, 47.53], [4.08, 0.07, 47.54], [1.37, 11.34, 46.69], [4.08, 9.04, 45.79], [0.02, 10.73, 44.95], [2.71, 10.73, 44.95], [1.36, 7.54, 44.96], [4.08, 12.42, 44.11], [1.37, 10.11, 43.21], [2.73, 11.81, 42.37], [5.43, 11.81, 42.37], [4.08, 8.61, 42.38], [1.37, 7.1, 41.53], [4.08, 11.19, 40.63], [0.02, 0.1, 39.79], [2.71, 0.1, 39.79], [1.36, 9.69, 39.8], [4.08, 8.18, 38.95], [1.37, 12.26, 38.05], [2.73, 7.56, 37.21], [5.43, 7.56, 37.21], [4.08, 10.76, 37.22], [1.29, 9.24, 36.3], [4.04, 6.86, 35.55], [5.38, 8.62, 34.59], [2.66, 8.56, 34.59], [1.33, 11.83, 34.74], [3.73, 10.19, 33.59], [1.15, 7.97, 32.89], [2.3, 9.69, 32.02], [5.07, 9.38, 31.94], [3.57, 12.64, 31.51], [0.69, 11.25, 31.53], [1.36, 5.8, 52.99], [2.68, 1.07, 52.59], [0.05, 1.08, 52.59], [4.08, 4.37, 52.61], [1.37, 2.69, 51.86], [4.08, 0.49, 51.01], [0.04, 2.23, 50.09], [2.69, 2.23, 50.09], [1.36, 5.42, 50.19], [4.08, 3.85, 49.31], [1.37, 1.57, 48.37], [2.73, 3.27, 47.53], [5.43, 3.27, 47.53], [4.08, 6.47, 47.54], [1.37, 4.95, 46.69], [4.08, 2.65, 45.79], [0.02, 4.34, 44.95], [2.71, 4.34, 44.95], [1.36, 1.15, 44.96], [4.08, 6.03, 44.11], [1.37, 3.72, 43.21], [2.73, 5.41, 42.37], [5.43, 5.41, 42.37], [4.08, 2.22, 42.38], [1.37, 0.71, 41.53], [4.08, 4.8, 40.63], [0.02, 6.49, 39.79], [2.71, 6.49, 39.79], [1.36, 3.3, 39.8], [4.08, 1.78, 38.95], [1.37, 5.87, 38.05], [2.73, 1.17, 37.21], [5.43, 1.17, 37.21], [4.08, 4.37, 37.22], [1.44, 2.85, 36.3], [4.12, 0.47, 35.55], [0.07, 2.17, 34.59], [2.78, 2.23, 34.59], [1.4, 5.44, 34.74], [4.43, 3.8, 33.59], [1.57, 1.57, 32.89], [3.09, 2.99, 31.94], [0.43, 3.3, 32.02], [4.59, 6.24, 31.51], [2.03, 4.85, 31.53]], "largest_force_eV_per_A": 0.035}, "notes_on_the_results": {"warnings": ["The slab of Bi₂O₂Se carries a field, by which its levels are put 0.13 eV lower at the interface than in its middle. The values are less sure for that.", "The comparison with measurements had no search of the whole zone, and took every spin–orbit shift from r²SCAN, so it doesn't test how the edges of Bi₂O₂Se are found here."]}, "run_times": ["structure search with the learned potential PET-MAD and D3 (180 atoms): 324 s on 16 vCPUs (AMD EPYC).", "r²SCAN+rVV10 potentials and edges of a bulk crystal in our DFT code, 2 runs (5 atoms): 4 to 5 s each on 16 vCPUs (AMD EPYC).", "HSE06 band edges of a bulk crystal in our DFT code, 2 runs (5 atoms): 6 s each on 16 vCPUs (AMD EPYC).", "r²SCAN+rVV10 relaxation of a slab in our DFT code, 3 runs (90 to 180 atoms): 84 to 585 s each on 16 vCPUs (AMD EPYC, Intel Xeon).", "r²SCAN+rVV10 single point of a slab in our DFT code, 3 runs (90 to 180 atoms): 68 to 292 s each on 16 vCPUs (AMD EPYC).", "HSE06 band edges of Sr₂ZnN₂, at listed points and over the zone, in our DFT code (5 atoms): 13 s on 16 vCPUs (Intel Xeon).", "HSE06 band edges of Bi₂O₂Se, at listed points and over the zone, in our DFT code (5 atoms): 14 s on 16 vCPUs (AMD EPYC).", "HSE06 band edges of Bi₂O₂Se over the zone, without and with spin–orbit coupling, each started from r²SCAN, in our DFT code (5 atoms): 34 s on 16 vCPUs (Intel Xeon)."]}